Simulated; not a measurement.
{"material": "Fm-3m Rh(111) on P-6m2 InSe(0001)", "family": "metals on semiconductors and insulators", "design": {"substrate": "InSe P-6m2", "film": "Rh", "fit": 1}, "method": "One abrupt interface between two stoichiometric slabs in vacuum, at 0 K, with the film strained to the substrate. Indices are on the axes of each space group's standard setting. Each crystal was relaxed beforehand in r²SCAN+rVV10 in VASP. The learned potential PET-MAD ranked its faces and endings, and with D3 chose the arrangement, and but for magnetic metals and some other magnets set the film's thinning and inner displacements and each slab's far face, which DFT holds as they are. r²SCAN+rVV10 in our DFT code (PAW, 480 eV, dipole correction) relaxed up to 6 Å on each side of the interface, and the same atoms of each slab alone, for up to three pairs of endings. The values are those of the pair with the highest work of separation less the cost of its two cuts, which is the potential's less what the bare slabs gain in DFT. Band edges are those of the unstrained bulk crystals in HSE06, plus any spin–orbit shift from r²SCAN in VASP, lined up by the atoms' potentials in each slab's middle, and followed to the interface along any field there.", "check_against_measurements": {"summary": "The barriers were compared with published measurements on 249 pairs, whatever face was measured and with a pair's two barriers related by its measured gap, and were 0.45 eV off for electrons and 0.53 for holes (root mean square), with the largest misses on wide gaps. Their differences between two substrates under one metal beat predicting none, though for electrons only narrowly without the gaps of over 5 eV, but those between two metals on one substrate didn't: they were 0.44 eV off against 0.38, though 70% of those measured at 0.2 eV or more had the right sign. The works were compared with those of 62 pairs, mostly from liquid drops on ceramics or glass and then raised by 28% (the median by which the solid metals' calculated surface energies exceed their liquids' measured surface tensions), and were 0.76 J/m² too high on average, most of all on nitrides, SiC and diamond, and their differences were worse than predicting none (1.04 against 0.54 J/m²). The dipole is unchecked. Where two metals' barriers were calculated to differ by 0.65 eV or more, the measured difference was typically a third of that, so a ranking of metals is the calculation's, and may not hold in real contacts. The 25 electron barriers that were calculated at 0.6 eV or less, with 1.5 eV or more for holes, were 0.5 eV too low on average. About a fifth of the library was added after this comparison: most of its magnets, ordered alloys and semimetals, every crystal of over 24 atoms, and those with Pr, Nd or a noble gas. Eleven electron barriers with those metals, seven of them Cr's, were then 0.77 eV off, or 0.43 without Cr on BN, which was 2.2 eV too low. Three more were stopped unfinished.", "properties": {"electron barrier": {"bar": "missed, with an error in a change of substrate of 0.63 eV, against a bar of 0.40 and 1.31 for predicting no change", "least_change_taken_as_resolved": "0.65 eV"}, "hole barrier": {"bar": "missed, with an error in a change of substrate of 0.80 eV, against a bar of 0.40 and 1.71 for predicting no change", "least_change_taken_as_resolved": "0.8 eV"}}, "failed": {"a barrier's change between two metals on one substrate": "an error of 0.44 eV, against a bar of 0.40 and 0.38 for predicting no change", "work of separation": "an error in a change of 1.04 J/m², against a bar of 0.45 and 0.54 for predicting no change"}}, "known_limit": "Against measurements of liquid metals on crystals with a gap, this method's works of separation did worse than predicting no change. They are those of ideal, clean faces, and can be many times the measured ones, above all on diamond, SiC and nitrides.", "warnings": ["Nothing tests how far the two crystals would react in time, or whether this interface could be grown. Other faces, endings or oxygen contents can give very different values."], "caution": "Some of these results are doubtful; see the notes after them.", "substrate": {"formula": "InSe", "space_group": "P-6m2", "lattice_lengths_A": [4.026, 4.026, 16.891], "face": "(0001)", "cells_in_the_ending": 1, "outer_planes_before_relaxing": "Se, In at 1.3 Å", "on_the_relaxed_bare_face": "each element's outermost atom lies at a depth of 0.0 Å for Se and 1.3 Å for In", "hse06_gap_eV": 1.1, "r2scan_rvv10_gap_without_spin_orbit_coupling_eV": 0.79, "spin_orbit_coupling_included": true, "bare_ionisation_energy_eV": 5.66, "bare_electron_affinity_eV": 4.56}, "film": {"formula": "Rh", "space_group": "Fm-3m", "lattice_lengths_A": [3.795, 3.795, 3.795], "face": "(111)", "cells_in_the_ending": 1, "outer_planes_before_relaxing": "Rh, Rh at 2.2 Å", "note": "The lattice lengths are the unstrained crystal's, and the bare levels the strained film's.", "bare_work_function_eV": 5.22}, "fit": "9 cells of Rh(111) on 4 of InSe(0001), with [01-1] along [11-20], in 56.1 Å² and 118 atoms; the film is strained by +0.0% and +0.0% in the plane and +0.2% along its normal", "values": {"electron_barrier_eV": 0.08, "hole_barrier_eV": 1.02, "work_of_separation_J_per_m2": 1.15, "shortest_distance_across_A": 2.42, "interface_dipole_eV": 0.58}, "standard_errors": {"electron_barrier_eV": 0.2, "hole_barrier_eV": 0.2, "interface_dipole_eV": 0.2}, "definitions": {"electron_barrier_eV": "The substrate's conduction edge less the Fermi level.", "hole_barrier_eV": "The Fermi level less the substrate's valence edge.", "work_of_separation_J_per_m2": "The energy to part the interface into two relaxed slabs, with the film still strained.", "shortest_distance_across_A": "The shortest distance between an atom of the substrate and one of the film.", "interface_dipole_eV": "How far joining raises the film's levels against the substrate's, from where a common vacuum level puts them.", "standard_errors": "Rough allowances for tied endings, a field in a slab, charge in r²SCAN's bands or a semimetal's gap on the k-mesh. They aren't statistical, and leave out the method's own error."}, "search": ["the learned potential PET-MAD, with D3's dispersion, relaxed 32 placings, and has a work of separation of 1.29 J/m² for this one", "InSe ends, before relaxing and in one cell of its face, in Se, In at 1.3 Å"], "other_endings": [], "bonding": "shortest distance across 2.42 Å (Rh–Se, the film's atom first); contacts within 1.17 times their covalent radii and 0.7 Å of both atoms' shortest: Rh–Se 12.5 per nm² at 2.42–2.59 Å", "structure": {"cell_A": [[8.052, 0.0, 0.0], [-4.026, 6.973, 0.0], [0.0, 0.0, 57.6]], "symbols": "Se In In Se Se In In Se Se In In Se Se In In Se Se In In Se Se In In Se Se In In Se Se In In Se Se In In Se Se In In Se Se In In Se Se In In Se Se In In Se Se In In Se Se In In Se Se In In Se Rh Rh Rh Rh Rh Rh Rh Rh Rh Rh Rh Rh Rh Rh Rh Rh Rh Rh Rh Rh Rh Rh Rh Rh Rh Rh Rh Rh Rh Rh Rh Rh Rh Rh Rh Rh Rh Rh Rh Rh Rh Rh Rh Rh Rh Rh Rh Rh Rh Rh Rh Rh Rh Rh", "substrate_atoms": 64, "positions_from_the_learned_potential_A": [[0.0, 0.01, 6.89], [0.0, 2.33, 8.16], [0.0, 2.32, 10.95], [0.0, 0.0, 12.22], [2.01, 1.16, 15.34], [0.0, 0.0, 16.61], [0.0, 0.0, 19.39], [2.01, 1.16, 20.66], [0.0, 0.0, 23.78], [0.0, 2.32, 25.05], [0.0, 2.32, 27.84], [0.0, 0.0, 29.11], [2.01, 1.16, 32.23], [-0.0, 0.01, 33.48], [0.05, 0.02, 36.29], [2.1, 1.08, 37.71], [-2.01, 3.49, 6.89], [-2.01, 5.82, 8.16], [-2.01, 5.81, 10.95], [-2.01, 3.49, 12.22], [0.0, 4.65, 15.34], [-2.01, 3.49, 16.61], [-2.01, 3.49, 19.39], [0.0, 4.65, 20.66], [-2.01, 3.49, 23.78], [-2.01, 5.81, 25.05], [-2.01, 5.81, 27.84], [-2.01, 3.49, 29.11], [0.0, 4.65, 32.23], [-2.01, 3.48, 33.48], [-1.88, 3.37, 36.28], [0.05, 4.61, 37.71], [4.03, 0.01, 6.89], [4.03, 2.33, 8.16], [4.03, 2.32, 10.95], [4.03, -0.0, 12.22], [6.04, 1.16, 15.34], [4.03, -0.0, 16.61], [4.03, -0.0, 19.39], [6.04, 1.16, 20.66], [4.03, -0.0, 23.78], [4.03, 2.32, 25.05], [4.03, 2.32, 27.84], [4.03, -0.0, 29.11], [6.04, 1.16, 32.23], [4.02, 0.0, 33.49], [0.05, 6.91, 36.29], [6.06, 1.08, 37.71], [2.02, 3.49, 6.89], [2.02, 5.82, 8.16], [2.01, 5.81, 10.95], [2.01, 3.49, 12.22], [4.03, 4.65, 15.34], [2.01, 3.49, 16.61], [2.01, 3.49, 19.39], [4.03, 4.65, 20.66], [2.01, 3.49, 23.78], [2.01, 5.81, 25.05], [2.01, 5.81, 27.84], [2.01, 3.49, 29.11], [4.03, 4.65, 32.23], [2.0, 3.49, 33.48], [1.99, 3.38, 36.28], [4.08, 4.58, 37.44], [1.39, 6.12, 50.71], [5.42, 0.69, 48.57], [0.05, 6.9, 46.41], [1.39, 6.12, 44.2], [5.42, 0.7, 42.05], [0.05, 6.9, 39.93], [6.76, 1.47, 50.71], [-1.29, 3.02, 48.57], [5.42, 2.25, 46.41], [6.76, 1.47, 44.21], [-1.3, 3.02, 42.05], [5.42, 2.24, 39.87], [0.05, 3.79, 50.71], [0.05, 5.34, 48.57], [-1.29, 4.57, 46.41], [0.05, 3.8, 44.21], [0.05, 5.34, 42.05], [-1.29, 4.57, 39.87], [4.08, 6.12, 50.71], [0.05, 0.69, 48.57], [2.73, 6.9, 46.41], [4.07, 6.12, 44.21], [0.05, 0.69, 42.05], [2.73, 6.9, 39.88], [1.39, 1.47, 50.71], [1.39, 3.02, 48.57], [0.05, 2.25, 46.41], [1.39, 1.47, 44.21], [1.4, 3.02, 42.05], [0.05, 2.25, 39.93], [2.74, 3.79, 50.71], [2.73, 5.34, 48.57], [1.39, 4.57, 46.41], [2.73, 3.8, 44.21], [2.74, 5.34, 42.0], [1.39, 4.57, 39.87], [-1.29, 6.12, 50.71], [2.73, 0.69, 48.57], [-2.64, 6.9, 46.41], [-1.3, 6.12, 44.2], [2.73, 0.7, 42.05], [-2.63, 6.9, 39.87], [4.08, 1.47, 50.71], [4.08, 3.02, 48.57], [2.73, 2.25, 46.41], [4.07, 1.47, 44.2], [4.07, 3.03, 42.0], [2.73, 2.24, 39.87], [5.42, 3.79, 50.71], [-2.63, 5.34, 48.57], [4.07, 4.57, 46.41], [5.42, 3.8, 44.21], [-2.64, 5.34, 42.0], [4.07, 4.57, 39.83]], "relaxed_positions_A": [[0.0, 0.01, 6.89], [0.0, 2.33, 8.16], [0.0, 2.32, 10.95], [0.0, 0.0, 12.22], [2.01, 1.16, 15.34], [0.0, 0.0, 16.61], [0.0, 0.0, 19.39], [2.01, 1.16, 20.66], [0.0, 0.0, 23.78], [0.0, 2.32, 25.05], [0.0, 2.32, 27.84], [0.0, 0.0, 29.11], [2.01, 1.16, 32.23], [-0.0, 0.01, 33.48], [0.06, -0.01, 36.29], [2.09, 1.09, 37.73], [-2.01, 3.49, 6.89], [-2.01, 5.82, 8.16], [-2.01, 5.81, 10.95], [-2.01, 3.49, 12.22], [0.0, 4.65, 15.34], [-2.01, 3.49, 16.61], [-2.01, 3.49, 19.39], [0.0, 4.65, 20.66], [-2.01, 3.49, 23.78], [-2.01, 5.81, 25.05], [-2.01, 5.81, 27.84], [-2.01, 3.49, 29.11], [0.0, 4.65, 32.23], [-2.01, 3.49, 33.49], [-1.85, 3.36, 36.28], [0.07, 4.61, 37.74], [4.03, 0.01, 6.89], [4.03, 2.33, 8.16], [4.03, 2.32, 10.95], [4.03, 0.0, 12.22], [6.04, 1.16, 15.34], [4.03, 0.0, 16.61], [4.03, 0.0, 19.39], [6.04, 1.16, 20.66], [4.03, 0.0, 23.78], [4.03, 2.32, 25.05], [4.03, 2.32, 27.84], [4.03, 0.0, 29.11], [6.04, 1.16, 32.23], [4.02, 0.0, 33.5], [0.06, 6.91, 36.31], [6.09, 1.07, 37.74], [2.02, 3.49, 6.89], [2.02, 5.82, 8.16], [2.01, 5.81, 10.95], [2.01, 3.49, 12.22], [4.03, 4.65, 15.34], [2.01, 3.49, 16.61], [2.01, 3.49, 19.39], [4.03, 4.65, 20.66], [2.01, 3.49, 23.78], [2.01, 5.81, 25.05], [2.01, 5.81, 27.84], [2.01, 3.49, 29.11], [4.03, 4.65, 32.23], [2.01, 3.49, 33.48], [2.02, 3.39, 36.28], [4.12, 4.56, 37.46], [1.39, 6.13, 50.78], [5.41, 0.7, 48.64], [0.04, 6.9, 46.47], [1.38, 6.13, 44.27], [5.43, 0.7, 42.11], [0.06, 6.89, 39.98], [6.76, 1.48, 50.78], [-1.3, 3.02, 48.64], [5.41, 2.25, 46.47], [6.75, 1.48, 44.28], [-1.29, 3.02, 42.1], [5.42, 2.24, 39.92], [0.05, 3.8, 50.78], [0.04, 5.35, 48.64], [-1.3, 4.58, 46.47], [0.04, 3.81, 44.28], [0.06, 5.34, 42.11], [-1.28, 4.58, 39.92], [4.07, 6.13, 50.78], [0.04, 0.7, 48.64], [2.73, 6.9, 46.47], [4.07, 6.13, 44.26], [0.06, 0.69, 42.1], [2.74, 6.89, 39.92], [1.39, 1.48, 50.78], [1.39, 3.02, 48.64], [0.04, 2.25, 46.47], [1.39, 1.48, 44.28], [1.4, 3.02, 42.1], [0.06, 2.24, 39.97], [2.73, 3.8, 50.78], [2.73, 5.35, 48.64], [1.38, 4.58, 46.47], [2.72, 3.8, 44.26], [2.74, 5.34, 42.07], [1.4, 4.57, 39.92], [-1.3, 6.13, 50.78], [2.73, 0.7, 48.64], [-2.64, 6.9, 46.47], [-1.3, 6.13, 44.28], [2.74, 0.7, 42.11], [-2.62, 6.89, 39.93], [4.07, 1.48, 50.78], [4.07, 3.02, 48.64], [2.73, 2.25, 46.47], [4.06, 1.48, 44.28], [4.08, 3.02, 42.07], [2.75, 2.24, 39.93], [5.41, 3.8, 50.78], [-2.64, 5.35, 48.64], [4.07, 4.58, 46.47], [5.4, 3.81, 44.27], [-2.63, 5.34, 42.07], [4.08, 4.57, 39.88]], "largest_force_eV_per_A": 0.013}, "notes_on_the_results": {"warnings": ["The Fermi level has reached r²SCAN's own conduction band, whose carriers hold it back, so the barriers are less sure. The edges are read just behind the relaxed atoms."]}, "run_times": ["structure search with the learned potential PET-MAD and D3 (118 atoms): 111 s on 16 vCPUs (AMD EPYC).", "r²SCAN+rVV10 potentials and edges of a bulk crystal in our DFT code (8 atoms): 7 s on 16 vCPUs (AMD EPYC).", "HSE06 band edges of a bulk crystal in our DFT code (8 atoms): 10 s on 16 vCPUs (AMD EPYC).", "r²SCAN+rVV10 relaxation of a slab in our DFT code, 3 runs (54 to 118 atoms): 34 to 357 s each on 16 vCPUs (AMD EPYC, Intel Xeon).", "r²SCAN+rVV10 single point of a slab in our DFT code (118 atoms): 413 s on 60 vCPUs (Intel Xeon).", "r²SCAN+rVV10 single point of a slab in our DFT code, 2 runs (54 to 64 atoms): 182 to 323 s each on 16 vCPUs (AMD EPYC, Intel Xeon)."]}